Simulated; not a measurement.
{"series": "added HF, on hydroxylated monoclinic ZrO₂(-111), with 4.5 bridging OH per nm²", "what_changes": "the coverage", "about": "These values are gathered from the members' own records, and the series may have further members that aren't given here. A pair of members is compared in the methods that have both. The methods disagree on it if two put it in opposite orders, each by more than any stated margin, and it's otherwise too close to tell if one is within that margin. Signs are counted likewise. A percentage is null where the mean size is within the margin. Agreement between methods doesn't show that they're right.", "quantities": [{"quantity": "the mean energy of HF(g) → HF(surface, split or whole), in eV", "methods_and_checks": ["r²SCAN+rVV10, on the lowest structures that a search on learned potentials and DFT's relaxations found. A mean or a change counts from the starting surface. RPBE, rev-vdW-DF2 and HSE06 are single points on the r²SCAN+rVV10 structures and lattice, and of those only rev-vdW-DF2 has dispersion. The cell keeps the untreated lattice, so a modified layer can be strained. Energies have no zero-point, thermal or spin–orbit terms, and none is a barrier. These values haven't been checked against measurements."], "members": [{"member": "0.8 per nm², or 1/3 for each (1×1) cell of the unreconstructed face", "note": "Back bonds broken in the cell: 1 (1 of them to the starting surface's bridging OH, NHₓ or F). Added atoms that lie beneath a neighbour, other than H on N, O or a halogen: 0. Still whole: 0 of the 1 HF. Formed, and still on the surface: 1 H₂O (1 bonded to an atom of the surface).", "r²SCAN+rVV10": -1.8, "RPBE": -1.36, "rev-vdW-DF2": -1.64, "HSE06": -1.67}, {"member": "1.5 per nm², or 2/3 for each (1×1) cell of the unreconstructed face", "note": "Back bonds broken in the cell: 4 (4 of them to the starting surface's bridging OH, NHₓ or F). Added atoms that lie beneath a neighbour, other than H on N, O or a halogen: 0. Still whole: 0 of the 2 HF. New bonds among the surface's own atoms: 1 Zr–O. Formed, and still on the surface: 2 H₂O (2 bonded to an atom of the surface).", "r²SCAN+rVV10": -1.82, "RPBE": -1.39, "rev-vdW-DF2": -1.68, "HSE06": -1.71}, {"member": "3.0 per nm², or 4/3 for each (1×1) cell of the unreconstructed face", "note": "Back bonds broken in the cell: 3 (3 of them to the starting surface's bridging OH, NHₓ or F). Added atoms that lie beneath a neighbour, other than H on N, O or a halogen: 0. Still whole: 0 of the 4 HF. Formed, and still on the surface: 3 H₂O (3 bonded to an atom of the surface).", "r²SCAN+rVV10": -1.82, "RPBE": -1.25, "rev-vdW-DF2": -1.64, "HSE06": -1.63}, {"member": "4.5 per nm², or 2 for each (1×1) cell of the unreconstructed face", "note": "Back bonds broken in the cell: 9 (9 of them to the starting surface's bridging OH, NHₓ or F). Added atoms that lie beneath a neighbour, other than H on N, O or a halogen: 0. Still whole: 0 of the 6 HF. New bonds among the surface's own atoms: 3 Zr–O. Formed, and still on the surface: 6 H₂O (6 bonded to an atom of the surface).", "r²SCAN+rVV10": -1.81, "RPBE": -1.27, "rev-vdW-DF2": -1.63, "HSE06": -1.58}, {"member": "6.0 per nm², or 8/3 for each (1×1) cell of the unreconstructed face", "note": "Back bonds broken in the cell: 12 (10 of them to the starting surface's bridging OH, NHₓ or F). Added atoms that lie beneath a neighbour, other than H on N, O or a halogen: 0. Still whole: 0 of the 8 HF. New bonds among the surface's own atoms: 2 Zr–O. Formed, and still on the surface: 7 H₂O (5 bonded to an atom of the surface).", "r²SCAN+rVV10": -1.64, "RPBE": -1.16, "rev-vdW-DF2": -1.48, "HSE06": -1.44}], "agreement": {"margin": 0.03, "all methods": {"on_each_member's_sign": {"agree": 5, "disagree": 0}, "on_each_pair's_order": {"agree": 4, "disagree": 0, "too_close_to_tell": 6}}, "RPBE against r²SCAN+rVV10": {"on_each_member's_sign": {"agree": 5, "disagree": 0}, "on_each_pair's_order": {"agree": 4, "disagree": 0, "too_close_to_tell": 6}, "mean_difference": 0.492, "mean_absolute_difference_as_percent_of_the_mean_size": 27.7, "mean_absolute_difference_in_changes_between_members_as_percent_of_their_mean_size": 100.0}, "rev-vdW-DF2 against r²SCAN+rVV10": {"on_each_member's_sign": {"agree": 5, "disagree": 0}, "on_each_pair's_order": {"agree": 4, "disagree": 0, "too_close_to_tell": 6}, "mean_difference": 0.164, "mean_absolute_difference_as_percent_of_the_mean_size": 9.2, "mean_absolute_difference_in_changes_between_members_as_percent_of_their_mean_size": 26.3}, "HSE06 against r²SCAN+rVV10": {"on_each_member's_sign": {"agree": 5, "disagree": 0}, "on_each_pair's_order": {"agree": 4, "disagree": 0, "too_close_to_tell": 6}, "mean_difference": 0.172, "mean_absolute_difference_as_percent_of_the_mean_size": 9.7, "mean_absolute_difference_in_changes_between_members_as_percent_of_their_mean_size": 81.6}}}, {"quantity": "the rise of the vacuum level over the slab's inside, in eV", "methods_and_checks": ["r²SCAN+rVV10, on the lowest structures that a search on learned potentials and DFT's relaxations found. A mean or a change counts from the starting surface. RPBE, rev-vdW-DF2 and HSE06 are single points on the r²SCAN+rVV10 structures and lattice, and of those only rev-vdW-DF2 has dispersion. The cell keeps the untreated lattice, so a modified layer can be strained. Energies have no zero-point, thermal or spin–orbit terms, and none is a barrier. These values haven't been checked against measurements. A rebuilt layer's shift of levels depends on the structure that its search ended in, which all the methods share. In 76 such layers a second search moved it by a mean 22% (0.24 eV) in r²SCAN+rVV10, and by up to 2 eV, with a change of sign. It moved 78 plain overlayers' shifts by a mean 4%, and seven of those by 0.05 to 0.5 eV."], "members": [{"member": "0.8 per nm², or 1/3 for each (1×1) cell of the unreconstructed face", "r²SCAN+rVV10": 0.1, "RPBE": 0.1, "rev-vdW-DF2": 0.09, "HSE06": 0.12}, {"member": "1.5 per nm², or 2/3 for each (1×1) cell of the unreconstructed face", "r²SCAN+rVV10": 0.3, "RPBE": 0.28, "rev-vdW-DF2": 0.26, "HSE06": 0.35}, {"member": "3.0 per nm², or 4/3 for each (1×1) cell of the unreconstructed face", "r²SCAN+rVV10": 0.61, "RPBE": 0.59, "rev-vdW-DF2": 0.56, "HSE06": 0.67}, {"member": "4.5 per nm², or 2 for each (1×1) cell of the unreconstructed face", "r²SCAN+rVV10": 0.14, "RPBE": 0.15, "rev-vdW-DF2": 0.11, "HSE06": 0.19}, {"member": "6.0 per nm², or 8/3 for each (1×1) cell of the unreconstructed face", "r²SCAN+rVV10": 0.8, "RPBE": 0.78, "rev-vdW-DF2": 0.75, "HSE06": 0.87}], "agreement": {"margin": 0.03, "all methods": {"on_each_member's_sign": {"agree": 5, "disagree": 0}, "on_each_pair's_order": {"agree": 9, "disagree": 0, "too_close_to_tell": 1}}, "RPBE against r²SCAN+rVV10": {"on_each_member's_sign": {"agree": 5, "disagree": 0}, "on_each_pair's_order": {"agree": 10, "disagree": 0}, "mean_difference": -0.01, "mean_absolute_difference_as_percent_of_the_mean_size": 3.6, "mean_absolute_difference_in_changes_between_members_as_percent_of_their_mean_size": 4.3}, "rev-vdW-DF2 against r²SCAN+rVV10": {"on_each_member's_sign": {"agree": 5, "disagree": 0}, "on_each_pair's_order": {"agree": 9, "disagree": 0, "too_close_to_tell": 1}, "mean_difference": -0.036, "mean_absolute_difference_as_percent_of_the_mean_size": 9.2, "mean_absolute_difference_in_changes_between_members_as_percent_of_their_mean_size": 5.3}, "HSE06 against r²SCAN+rVV10": {"on_each_member's_sign": {"agree": 5, "disagree": 0}, "on_each_pair's_order": {"agree": 10, "disagree": 0}, "mean_difference": 0.05, "mean_absolute_difference_as_percent_of_the_mean_size": 12.8, "mean_absolute_difference_in_changes_between_members_as_percent_of_their_mean_size": 5.9}}}, {"quantity": "the energy to take off H₂O(g), in eV", "methods_and_checks": ["r²SCAN+rVV10. Each value is one local removal from the lowest structure that a search found, with ligands from within 5 Å. What stays behind was only relaxed, so a value is an upper bound, and can jump by several eV between members with the atom that was within reach and how well its hole heals. All the methods share those structures, so their agreement doesn't make such a jump a trend in etching. None has been checked against a measurement. RPBE, rev-vdW-DF2 and HSE06 are single points on the r²SCAN+rVV10 structures and lattice, and of those only rev-vdW-DF2 has dispersion. The cell keeps the untreated lattice, so a modified layer can be strained. Energies have no zero-point, thermal or spin–orbit terms, and none is a barrier."], "members": [{"member": "0.8 per nm², or 1/3 for each (1×1) cell of the unreconstructed face", "note": "Bonds cut: 1 Zr–O. It had 2 of its 2 ligands already.", "r²SCAN+rVV10": 1.25, "RPBE": 0.6, "rev-vdW-DF2": 1.09, "HSE06": 0.99}, {"member": "1.5 per nm², or 2/3 for each (1×1) cell of the unreconstructed face", "note": "Bonds cut: 2 Zr–O and 1 O–H. It had 1 of its 2 ligands, and took 1 from other atoms.", "r²SCAN+rVV10": 1.27, "RPBE": 0.73, "rev-vdW-DF2": 1.15, "HSE06": 1.09}, {"member": "3.0 per nm², or 4/3 for each (1×1) cell of the unreconstructed face", "note": "Bonds cut: 1 Zr–O. It had 2 of its 2 ligands already.", "r²SCAN+rVV10": 1.16, "RPBE": 0.46, "rev-vdW-DF2": 1.01, "HSE06": 0.84}, {"member": "4.5 per nm², or 2 for each (1×1) cell of the unreconstructed face", "note": "Bonds cut: 1 Zr–O. It had 2 of its 2 ligands already.", "r²SCAN+rVV10": 1.35, "RPBE": 0.67, "rev-vdW-DF2": 1.2, "HSE06": 1.02}, {"member": "6.0 per nm², or 8/3 for each (1×1) cell of the unreconstructed face", "note": "Bonds cut: none. It had 2 of its 2 ligands already.", "r²SCAN+rVV10": 0.75, "RPBE": 0.37, "rev-vdW-DF2": 0.69, "HSE06": 0.55}], "agreement": {"margin": 0.03, "all methods": {"on_each_member's_sign": {"agree": 5, "disagree": 0}, "on_each_pair's_order": {"agree": 7, "disagree": 1, "too_close_to_tell": 2}}, "RPBE against r²SCAN+rVV10": {"on_each_member's_sign": {"agree": 5, "disagree": 0}, "on_each_pair's_order": {"agree": 8, "disagree": 1, "too_close_to_tell": 1}, "mean_difference": -0.59, "mean_absolute_difference_as_percent_of_the_mean_size": 51.0, "mean_absolute_difference_in_changes_between_members_as_percent_of_their_mean_size": 59.5}, "rev-vdW-DF2 against r²SCAN+rVV10": {"on_each_member's_sign": {"agree": 5, "disagree": 0}, "on_each_pair's_order": {"agree": 9, "disagree": 0, "too_close_to_tell": 1}, "mean_difference": -0.128, "mean_absolute_difference_as_percent_of_the_mean_size": 11.1, "mean_absolute_difference_in_changes_between_members_as_percent_of_their_mean_size": 17.6}, "HSE06 against r²SCAN+rVV10": {"on_each_member's_sign": {"agree": 5, "disagree": 0}, "on_each_pair's_order": {"agree": 7, "disagree": 1, "too_close_to_tell": 2}, "mean_difference": -0.258, "mean_absolute_difference_as_percent_of_the_mean_size": 22.3, "mean_absolute_difference_in_changes_between_members_as_percent_of_their_mean_size": 32.1}}}, {"quantity": "the energy to take off ZrF₄(g), in eV", "methods_and_checks": ["r²SCAN+rVV10. Each value is one local removal from the lowest structure that a search found, with ligands from within 5 Å. What stays behind was only relaxed, so a value is an upper bound, and can jump by several eV between members with the atom that was within reach and how well its hole heals. All the methods share those structures, so their agreement doesn't make such a jump a trend in etching. None has been checked against a measurement. RPBE, rev-vdW-DF2 and HSE06 are single points on the r²SCAN+rVV10 structures and lattice, and of those only rev-vdW-DF2 has dispersion. The cell keeps the untreated lattice, so a modified layer can be strained. Energies have no zero-point, thermal or spin–orbit terms, and none is a barrier."], "members": [{"member": "3.0 per nm², or 4/3 for each (1×1) cell of the unreconstructed face", "note": "Bonds cut: 7 Zr–O and 4 Zr–F. It had none of its 4 ligands, and took 4 from other atoms.", "r²SCAN+rVV10": 7.69, "RPBE": 4.0, "rev-vdW-DF2": 6.65, "HSE06": 6.42}, {"member": "4.5 per nm², or 2 for each (1×1) cell of the unreconstructed face", "note": "Bonds cut: 5 Zr–F and 6 Zr–O. It had 1 of its 4 ligands, and took 3 from other atoms. With the rest in its lowest known form it would be 6.96 eV in r²SCAN+rVV10.", "r²SCAN+rVV10": 7.99, "RPBE": 4.48, "rev-vdW-DF2": 6.97, "HSE06": 6.5}, {"member": "6.0 per nm², or 8/3 for each (1×1) cell of the unreconstructed face", "note": "Bonds cut: 6 Zr–F and 6 Zr–O. It had 1 of its 4 ligands, but by the net change it left 1 of those behind, and took 4 from other atoms. With the rest in its lowest known form it would be 6.16 eV in r²SCAN+rVV10.", "r²SCAN+rVV10": 6.52, "RPBE": 3.18, "rev-vdW-DF2": 5.6, "HSE06": 5.26}], "agreement": {"margin": 0.03, "all methods": {"on_each_member's_sign": {"agree": 3, "disagree": 0}, "on_each_pair's_order": {"agree": 3, "disagree": 0}}, "RPBE against r²SCAN+rVV10": {"on_each_member's_sign": {"agree": 3, "disagree": 0}, "on_each_pair's_order": {"agree": 3, "disagree": 0}, "mean_difference": -3.51, "mean_absolute_difference_as_percent_of_the_mean_size": 47.5, "mean_absolute_difference_in_changes_between_members_as_percent_of_their_mean_size": 23.8}, "rev-vdW-DF2 against r²SCAN+rVV10": {"on_each_member's_sign": {"agree": 3, "disagree": 0}, "on_each_pair's_order": {"agree": 3, "disagree": 0}, "mean_difference": -0.993, "mean_absolute_difference_as_percent_of_the_mean_size": 13.4, "mean_absolute_difference_in_changes_between_members_as_percent_of_their_mean_size": 8.2}, "HSE06 against r²SCAN+rVV10": {"on_each_member's_sign": {"agree": 3, "disagree": 0}, "on_each_pair's_order": {"agree": 3, "disagree": 0}, "mean_difference": -1.34, "mean_absolute_difference_as_percent_of_the_mean_size": 18.1, "mean_absolute_difference_in_changes_between_members_as_percent_of_their_mean_size": 15.6}}}]}